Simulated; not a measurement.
{"formula": "Cs2MnPo2", "space_group": "Ibam", "property": "band gap", "method": {"name": "HSE06, without phonons or spin–orbit coupling, but for the values that name the coupling", "program": "dft", "known_error": "In our tests on 44 magnetic insulators of 3d metals, HSE06 missed the measured gap, mostly an edge of absorption, by 0.7 eV on average, and was usually too wide."}, "notes": ["That is with the moments along c, and is only an estimate, since a magnet's band edges may be other states in the two methods.", "Coordinates of k are in the reciprocal axes of the conventional cell.", "The remaining notes are on the crystal's structure and ground state.", "Nearly all the compounds of Po from which the hull is built are copies of like elements' compounds, so a missing competing phase is likelier than usual.", "r²SCAN+rVV10 can choose the wrong magnetic order, or give one to a crystal that really has none."], "values": {"band_gap_eV": 2.38, "gap_type": "indirect", "valence_top_at": "zone-boundary point k = (0, 0.5, 0.5)", "conduction_bottom_at": "Γ", "least_direct_gap_eV": 2.55, "least_direct_gap_at": "Γ", "band_gap_with_spin_orbit_eV": 1.92}, "structure": {"cell": {"a": 8.06, "b": 15.543, "c": 7.279}, "sites": [["Cs", "8j", 0.1717, 0.3557, 0], ["Mn", "4a", 0, 0, 0.25], ["Po", "8j", 0.1848, 0.1025, 0]], "relaxed_in": "r²SCAN+rVV10", "starting_structure": "a guess, made by putting other elements into another crystal's structure, with its cell estimated from like compounds, by learned potentials and a fit to DFT's volumes"}, "ground_state": {"method": "r²SCAN+rVV10", "program": "dft", "energy_above_hull_meV_per_atom": 0, "band_gap_eV": 1.98, "band_gap_with_spin_orbit_eV": 1.52, "magnetic_order": "antiferromagnetic"}, "notes_on_the_results": {"notes": ["The gap with spin–orbit coupling is HSE06's, less the 0.46 eV that the coupling takes from the gap in r²SCAN+rVV10 on this structure."]}, "run_times": {"this_property": ["HSE06 single point with band energies (10 atoms, 16 k-points, bands at 4 k-points, spin-polarised): 73 s on 16 vCPUs (Intel Xeon).", "HSE06 single point (10 atoms, 16 k-points, spin-polarised): 89 s on 16 vCPUs (Intel Xeon).", "Together these used 43 vCPU-minutes."]}}